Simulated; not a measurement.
{"material": "C2/m Sr₂Ru₃O₁₀(100) on Pmc2₁ AlInN₂(010) [wurtzite (10-10)]", "family": "metals on semiconductors and insulators", "design": {"substrate": "AlInN2", "film": "Sr2Ru3O10", "fit": 1}, "method": "One abrupt interface between two stoichiometric slabs in vacuum, at 0 K, with the film strained to the substrate. Indices are on the axes of each space group's standard setting. Each crystal was relaxed beforehand in r²SCAN+rVV10 in VASP. The learned potential PET-MAD ranked its faces and endings, and with D3 chose the arrangement, and but for magnetic metals and some other magnets set the film's thinning and inner displacements and each slab's far face, which DFT holds as they are. r²SCAN+rVV10 in our DFT code (PAW, 480 eV, dipole correction) relaxed up to 6 Å on each side of the interface, and the same atoms of each slab alone, for up to three pairs of endings. The values are those of the pair with the highest work of separation less the cost of its two cuts, which is the potential's less what the bare slabs gain in DFT. Band edges are those of the unstrained bulk crystals in HSE06, plus any spin–orbit shift from r²SCAN in VASP, lined up by the atoms' potentials in each slab's middle, and followed to the interface along any field there.", "check_against_measurements": {"summary": "The barriers were compared with published measurements on 249 pairs, whatever face was measured and with a pair's two barriers related by its measured gap, and were 0.45 eV off for electrons and 0.53 for holes (root mean square), with the largest misses on wide gaps. Their differences between two substrates under one metal beat predicting none, though for electrons only narrowly without the gaps of over 5 eV, but those between two metals on one substrate didn't: they were 0.44 eV off against 0.38, though 70% of those measured at 0.2 eV or more had the right sign. The works were compared with those of 62 pairs, mostly from liquid drops on ceramics or glass and then raised by 28% (the median by which the solid metals' calculated surface energies exceed their liquids' measured surface tensions), and were 0.76 J/m² too high on average, most of all on nitrides, SiC and diamond, and their differences were worse than predicting none (1.04 against 0.54 J/m²). The dipole is unchecked. Where two metals' barriers were calculated to differ by 0.65 eV or more, the measured difference was typically a third of that, so a ranking of metals is the calculation's, and may not hold in real contacts. The 25 electron barriers that were calculated at 0.6 eV or less, with 1.5 eV or more for holes, were 0.5 eV too low on average. About a fifth of the library was added after this comparison: most of its magnets, ordered alloys and semimetals, every crystal of over 24 atoms, and those with Pr, Nd or a noble gas. Eleven electron barriers with those metals, seven of them Cr's, were then 0.77 eV off, or 0.43 without Cr on BN, which was 2.2 eV too low. Three more were stopped unfinished.", "properties": {"electron barrier": {"bar": "missed, with an error in a change of substrate of 0.63 eV, against a bar of 0.40 and 1.31 for predicting no change", "least_change_taken_as_resolved": "0.65 eV"}, "hole barrier": {"bar": "missed, with an error in a change of substrate of 0.80 eV, against a bar of 0.40 and 1.71 for predicting no change", "least_change_taken_as_resolved": "0.8 eV"}}, "failed": {"a barrier's change between two metals on one substrate": "an error of 0.44 eV, against a bar of 0.40 and 0.38 for predicting no change", "work of separation": "an error in a change of 1.04 J/m², against a bar of 0.45 and 0.54 for predicting no change"}}, "known_limit": "Against measurements of liquid metals on crystals with a gap, this method's works of separation did worse than predicting no change. They are those of ideal, clean faces, and can be many times the measured ones, above all on diamond, SiC and nitrides.", "warnings": ["Under this face, AlInN₂'s ordered cell has planes with unlike shares of In and Al, where a random alloy's are alike. So its bare levels and the values belong to this ordering and ending, and needn't be the alloy's.", "AlInN₂ is a small ordered cell, which stands for a crystal whose mixed atoms are usually disordered. Its gap and band edges may differ from a random one's by a few tenths of an eV.", "Nothing tests how far the two crystals would react in time, or whether this interface could be grown. Other faces, endings or oxygen contents can give very different values."], "caution": "Some of these results are doubtful; see the notes after them.", "substrate": {"formula": "AlInN2", "space_group": "Pmc2_1", "lattice_lengths_A": [3.288, 5.762, 5.368], "face": "(010)", "cells_in_the_ending": 1, "outer_planes_before_relaxing": "InN, AlN at 1.0 Å, AlN at 2.7 Å", "on_the_relaxed_bare_face": "each element's outermost atom lies at a depth of 0.0 Å for N, 0.1 Å for In and 0.8 Å for Al", "hse06_gap_eV": 2.51, "r2scan_rvv10_gap_without_spin_orbit_coupling_eV": 1.75, "spin_orbit_coupling_included": true, "bare_ionisation_energy_eV": 6.04, "bare_electron_affinity_eV": 3.53}, "film": {"formula": "Sr2Ru3O10", "space_group": "C2/m", "lattice_lengths_A": [11.014, 5.528, 6.541], "face": "(100)", "cells_in_the_ending": 1, "outer_planes_before_relaxing": "SrO, O₂ at 0.5 Å, Ru₃O₄ at 1.9 Å", "on_the_relaxed_bare_face": "each element's outermost atom lies at a depth of 0.0 Å for O, 0.1 Å for Sr and 1.7 Å for Ru", "note": "The lattice lengths are the unstrained crystal's, and the bare levels the strained film's.", "bare_work_function_eV": 4.17}, "fit": "1 cell of Sr₂Ru₃O₁₀(100) on 2 of AlInN₂(010), with [010] along [001], in 35.3 Å² and 109 atoms; the film is strained by +0.5% and −2.9% in the plane and +1.5% along its normal", "values": {"electron_barrier_eV": 1.94, "hole_barrier_eV": 0.58, "work_of_separation_J_per_m2": 1.81, "shortest_distance_across_A": 2.21, "interface_dipole_eV": -1.3}, "standard_errors": {}, "definitions": {"electron_barrier_eV": "The substrate's conduction edge less the Fermi level.", "hole_barrier_eV": "The Fermi level less the substrate's valence edge.", "work_of_separation_J_per_m2": "The energy to part the interface into two relaxed slabs, with the film still strained.", "shortest_distance_across_A": "The shortest distance between an atom of the substrate and one of the film.", "interface_dipole_eV": "How far joining raises the film's levels against the substrate's, from where a common vacuum level puts them."}, "search": ["the learned potential PET-MAD, with D3's dispersion, relaxed 32 placings, and has a work of separation of 1.86 J/m² for this one", "AlInN₂ ends, before relaxing and in one cell of its face, in InN, AlN at 1.0 Å, AlN at 2.7 Å", "Sr₂Ru₃O₁₀ ends, before relaxing and in one cell of its face, in SrO, O₂ at 0.5 Å, Ru₃O₄ at 1.9 Å", "AlInN₂'s indices are on its ordered cell's axes, and its (010) is the (10-10) face of its parent wurtzite"], "other_endings": [], "bonding": "shortest distance across 2.21 Å (O–In, the film's atom first); contacts within 1.17 times their covalent radii and 0.7 Å of both atoms' shortest: O–In 8.5 per nm² at 2.21–2.41 Å, Sr–N 5.7 per nm² at 2.64 Å, Sr–Al 2.8 per nm² at 2.98 Å", "structure": {"cell_A": [[0.0, 5.368, 0.0], [-6.576, 0.0, 0.0], [0.0, 0.0, 50.4]], "symbols": "In N Al N N Al N In In N Al N N Al N In In N Al N N Al N In In N Al N N Al N In In N Al N N Al N In In N Al N N Al N In In N Al N N Al N In In N Al N N Al N In Sr O O O O O Ru Ru Ru O O O O O Sr Sr O O O O O Ru Ru Ru O O O O O Sr Sr O O O O O Ru Ru Ru O O O O O Sr", "substrate_atoms": 64, "positions_from_the_learned_potential_A": [[-3.29, 5.17, 6.83], [-3.29, 3.13, 6.67], [-1.64, 2.66, 7.45], [-1.65, 0.78, 7.69], [-1.65, 3.48, 9.22], [-1.64, 5.35, 9.43], [-3.29, 0.51, 10.25], [-3.29, 2.69, 10.31], [-3.29, 5.36, 12.34], [-3.29, 3.18, 12.42], [-1.64, 2.67, 13.29], [-1.64, 0.8, 13.44], [-1.64, 3.48, 14.98], [-1.64, 5.36, 15.13], [-3.29, 0.5, 16.0], [-3.29, 2.68, 16.08], [-3.29, 5.36, 18.11], [-3.29, 3.18, 18.18], [-1.64, 2.67, 19.05], [-1.64, 0.8, 19.2], [-1.64, 3.48, 20.74], [-1.64, 5.36, 20.9], [-3.29, 0.5, 21.76], [-3.29, 2.68, 21.84], [-3.26, 5.36, 23.86], [-3.27, 3.19, 23.93], [-1.64, 2.68, 24.86], [-1.64, 0.79, 24.97], [-1.64, 3.49, 26.57], [-1.64, 0.02, 26.75], [-3.34, 0.55, 27.4], [-3.32, 2.69, 27.68], [-0.0, 5.17, 6.83], [-0.0, 3.13, 6.67], [-4.93, 2.66, 7.45], [-4.93, 0.78, 7.69], [-4.93, 3.48, 9.22], [-4.93, 5.35, 9.43], [-0.0, 0.51, 10.25], [-0.0, 2.69, 10.31], [0.0, 5.36, 12.34], [0.0, 3.18, 12.42], [-4.93, 2.67, 13.29], [-4.93, 0.8, 13.44], [-4.93, 3.48, 14.98], [-4.93, 5.36, 15.13], [0.0, 0.5, 16.0], [0.0, 2.68, 16.08], [0.0, 5.36, 18.11], [0.0, 3.18, 18.18], [-4.93, 2.67, 19.05], [-4.93, 0.8, 19.2], [-4.93, 3.48, 20.74], [-4.93, 5.36, 20.9], [0.0, 0.5, 21.76], [0.0, 2.68, 21.84], [-0.03, 5.36, 23.86], [-0.02, 3.19, 23.93], [-4.93, 2.69, 24.78], [-4.94, 0.81, 24.84], [-4.93, 3.5, 26.45], [-4.94, 0.02, 26.53], [-6.52, 0.54, 27.44], [-6.55, 2.68, 27.68], [-3.11, 0.16, 43.62], [-3.04, 2.84, 43.73], [-5.65, 2.85, 43.48], [-5.68, 0.16, 43.28], [-1.26, 1.5, 42.25], [-1.26, 4.18, 42.25], [-2.58, 2.84, 41.98], [-5.86, 4.04, 42.02], [-5.86, 1.64, 42.03], [-3.95, 4.21, 41.7], [-3.95, 1.48, 41.7], [-6.09, 0.16, 40.83], [-6.06, 2.84, 40.52], [-2.4, 2.84, 40.16], [-1.99, 0.16, 40.09], [-4.43, 2.84, 38.54], [-3.93, 0.14, 38.49], [-0.51, 0.14, 38.11], [-0.46, 2.81, 37.85], [-2.52, 4.17, 36.71], [-2.51, 1.46, 36.7], [-3.86, 0.13, 36.62], [-0.58, 1.35, 36.62], [-0.56, 4.28, 36.62], [-5.21, 1.47, 36.53], [-5.21, 4.17, 36.53], [-0.69, 2.82, 35.39], [-0.64, 0.13, 35.12], [-3.8, 0.13, 34.75], [-3.3, 2.8, 34.7], [-5.81, 0.13, 33.18], [-5.21, 2.78, 33.12], [-1.74, 2.79, 32.57], [-1.68, 0.12, 32.33], [-3.71, 1.51, 31.22], [-3.71, 4.11, 31.26], [-5.07, 2.81, 31.29], [-1.8, 4.02, 31.08], [-1.79, 1.58, 31.07], [-6.41, 4.12, 31.04], [-6.41, 1.49, 31.02], [-1.86, 0.11, 29.86], [-1.82, 2.8, 29.5], [-4.95, 2.86, 29.2], [-4.86, 0.12, 29.5]], "relaxed_positions_A": [[-3.29, 5.17, 6.83], [-3.29, 3.13, 6.67], [-1.64, 2.66, 7.45], [-1.65, 0.78, 7.69], [-1.65, 3.48, 9.22], [-1.64, 5.35, 9.43], [-3.29, 0.51, 10.25], [-3.29, 2.69, 10.31], [-3.29, 5.36, 12.34], [-3.29, 3.18, 12.42], [-1.64, 2.67, 13.29], [-1.64, 0.8, 13.44], [-1.64, 3.48, 14.98], [-1.64, 5.36, 15.13], [-3.29, 0.5, 16.0], [-3.29, 2.68, 16.08], [-3.29, 5.36, 18.11], [-3.29, 3.18, 18.18], [-1.64, 2.67, 19.05], [-1.64, 0.8, 19.2], [-1.64, 3.48, 20.74], [-1.64, 5.36, 20.9], [-3.29, 0.5, 21.76], [-3.29, 2.68, 21.84], [-3.27, 5.36, 23.86], [-3.28, 3.19, 23.95], [-1.66, 2.68, 24.86], [-1.66, 0.79, 24.99], [-1.67, 3.48, 26.59], [-1.67, 0.01, 26.75], [-3.37, 0.53, 27.44], [-3.35, 2.67, 27.71], [-0.0, 5.17, 6.83], [-0.0, 3.13, 6.67], [-4.93, 2.66, 7.45], [-4.93, 0.78, 7.69], [-4.93, 3.48, 9.22], [-4.93, 5.35, 9.43], [-0.0, 0.51, 10.25], [-0.0, 2.69, 10.31], [0.0, 5.36, 12.34], [0.0, 3.18, 12.42], [-4.93, 2.67, 13.29], [-4.93, 0.8, 13.44], [-4.93, 3.48, 14.98], [-4.93, 5.36, 15.13], [0.0, 0.5, 16.0], [0.0, 2.68, 16.08], [0.0, 5.36, 18.11], [0.0, 3.18, 18.18], [-4.93, 2.67, 19.05], [-4.93, 0.8, 19.2], [-4.93, 3.48, 20.74], [-4.93, 5.36, 20.9], [0.0, 0.5, 21.76], [0.0, 2.68, 21.84], [-0.05, 5.36, 23.86], [-0.03, 3.19, 23.94], [-4.95, 2.68, 24.78], [-4.95, 0.81, 24.85], [-4.96, 3.5, 26.46], [-4.96, 0.01, 26.53], [-6.55, 0.53, 27.46], [-6.57, 2.67, 27.71], [-3.01, 0.16, 43.64], [-2.93, 2.85, 43.75], [-5.55, 2.85, 43.51], [-5.58, 0.16, 43.31], [-1.16, 1.51, 42.27], [-1.16, 4.18, 42.27], [-2.47, 2.85, 42.0], [-5.76, 4.05, 42.05], [-5.76, 1.64, 42.05], [-3.84, 4.21, 41.72], [-3.84, 1.48, 41.72], [-5.98, 0.16, 40.86], [-5.96, 2.84, 40.55], [-2.3, 2.84, 40.18], [-1.88, 0.16, 40.11], [-4.32, 2.84, 38.56], [-3.82, 0.15, 38.51], [-0.41, 0.14, 38.14], [-0.36, 2.82, 37.87], [-2.41, 4.17, 36.74], [-2.4, 1.46, 36.73], [-3.76, 0.14, 36.64], [-0.48, 1.36, 36.64], [-0.46, 4.29, 36.64], [-5.1, 1.47, 36.55], [-5.11, 4.18, 36.55], [-0.59, 2.83, 35.41], [-0.53, 0.13, 35.15], [-3.7, 0.13, 34.78], [-3.19, 2.8, 34.72], [-5.74, 0.12, 33.19], [-5.12, 2.79, 33.17], [-1.75, 2.8, 32.58], [-1.65, 0.12, 32.36], [-3.68, 1.5, 31.18], [-3.68, 4.12, 31.21], [-5.01, 2.81, 31.35], [-1.75, 4.02, 31.08], [-1.75, 1.58, 31.08], [-6.36, 4.12, 31.12], [-6.35, 1.5, 31.1], [-1.77, 0.11, 29.88], [-1.76, 2.8, 29.51], [-4.97, 2.87, 29.22], [-4.94, 0.12, 29.51]], "largest_force_eV_per_A": 0.078}, "notes_on_the_results": {"warnings": ["The slab of AlInN₂ carries a field, by which its levels are put 0.28 eV higher at the interface than in its middle. The values are less sure for that."]}, "run_times": ["structure search with the learned potential PET-MAD and D3 (109 atoms): 148 s on 16 vCPUs (Intel Xeon).", "r²SCAN+rVV10 potentials and edges of a bulk crystal in our DFT code (8 atoms): 5 s on 16 vCPUs (AMD EPYC).", "HSE06 band edges of a bulk crystal in our DFT code (8 atoms): 9 s on 16 vCPUs (AMD EPYC).", "r²SCAN+rVV10 relaxation of a slab in our DFT code, 3 runs (45 to 109 atoms): 88 to 332 s each on 16 vCPUs (AMD EPYC, Intel Xeon).", "r²SCAN+rVV10 single point of a slab in our DFT code, 3 runs (45 to 109 atoms): 52 to 219 s each on 16 vCPUs (AMD EPYC)."]}